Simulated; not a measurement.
{"material": "P6/mmm YSi₂(11-20) on P-3m1 Nd₂O₂Se(0001)", "family": "metals on semiconductors and insulators", "design": {"substrate": "Nd2O2Se", "film": "YSi2 P6/mmm", "fit": 1}, "method": "One abrupt interface between two stoichiometric slabs in vacuum, at 0 K, with the film strained to the substrate. Indices are on the axes of each space group's standard setting. Each crystal was relaxed beforehand in r²SCAN+rVV10 in VASP. The learned potential PET-MAD ranked its faces and endings, and with D3 chose the arrangement, and but for magnetic metals and some other magnets set the film's thinning and inner displacements and each slab's far face, which DFT holds as they are. r²SCAN+rVV10 in our DFT code (PAW, 480 eV, dipole correction) relaxed up to 6 Å on each side of the interface, and the same atoms of each slab alone, for up to three pairs of endings. The values are those of the pair with the highest work of separation less the cost of its two cuts, which is the potential's less what the bare slabs gain in DFT. Band edges are those of the unstrained bulk crystals in HSE06, plus any spin–orbit shift from r²SCAN in VASP, lined up by the atoms' potentials in each slab's middle, and followed to the interface along any field there.", "check_against_measurements": {"summary": "The barriers were compared with published measurements on 249 pairs, whatever face was measured and with a pair's two barriers related by its measured gap, and were 0.45 eV off for electrons and 0.53 for holes (root mean square), with the largest misses on wide gaps. Their differences between two substrates under one metal beat predicting none, though for electrons only narrowly without the gaps of over 5 eV, but those between two metals on one substrate didn't: they were 0.44 eV off against 0.38, though 70% of those measured at 0.2 eV or more had the right sign. The works were compared with those of 62 pairs, mostly from liquid drops on ceramics or glass and then raised by 28% (the median by which the solid metals' calculated surface energies exceed their liquids' measured surface tensions), and were 0.76 J/m² too high on average, most of all on nitrides, SiC and diamond, and their differences were worse than predicting none (1.04 against 0.54 J/m²). The dipole is unchecked. Where two metals' barriers were calculated to differ by 0.65 eV or more, the measured difference was typically a third of that, so a ranking of metals is the calculation's, and may not hold in real contacts. The 25 electron barriers that were calculated at 0.6 eV or less, with 1.5 eV or more for holes, were 0.5 eV too low on average. About a fifth of the library was added after this comparison: most of its magnets, ordered alloys and semimetals, every crystal of over 24 atoms, and those with Pr, Nd or a noble gas. Eleven electron barriers with those metals, seven of them Cr's, were then 0.77 eV off, or 0.43 without Cr on BN, which was 2.2 eV too low. Three more were stopped unfinished.", "properties": {"electron barrier": {"bar": "missed, with an error in a change of substrate of 0.63 eV, against a bar of 0.40 and 1.31 for predicting no change", "least_change_taken_as_resolved": "0.65 eV"}, "hole barrier": {"bar": "missed, with an error in a change of substrate of 0.80 eV, against a bar of 0.40 and 1.71 for predicting no change", "least_change_taken_as_resolved": "0.8 eV"}}, "failed": {"a barrier's change between two metals on one substrate": "an error of 0.44 eV, against a bar of 0.40 and 0.38 for predicting no change", "work of separation": "an error in a change of 1.04 J/m², against a bar of 0.45 and 0.54 for predicting no change"}}, "known_limit": "Against measurements of liquid metals on crystals with a gap, this method's works of separation did worse than predicting no change. They are those of ideal, clean faces, and can be many times the measured ones, above all on diamond, SiC and nitrides.", "warnings": ["The 4f electrons of Nd are held in the core, as for a trivalent atom, by pslibrary's PAW files with an added f projector that was set by agreement with VASP.", "In real Nd₂O₂Se, 4f levels can lie inside this gap, which may then be narrower, and neither code has them.", "Nothing tests how far the two crystals would react in time, or whether this interface could be grown. Other faces, endings or oxygen contents can give very different values."], "substrate": {"formula": "Nd2O2Se", "space_group": "P-3m1", "lattice_lengths_A": [3.991, 3.991, 7.023], "face": "(0001)", "cells_in_the_ending": 1, "outer_planes_before_relaxing": "O, Nd at 0.6 Å, Se at 2.6 Å", "on_the_relaxed_bare_face": "each element's outermost atom lies at a depth of 0.0 Å for O, 0.6 Å for Nd and 2.6 Å for Se", "hse06_gap_eV": 2.98, "r2scan_rvv10_gap_without_spin_orbit_coupling_eV": 2.46, "spin_orbit_coupling_included": true, "bare_ionisation_energy_eV": 4.86, "bare_electron_affinity_eV": 1.88}, "film": {"formula": "YSi2", "space_group": "P6/mmm", "lattice_lengths_A": [4.067, 4.067, 3.975], "face": "(11-20)", "cells_in_the_ending": 1, "outer_planes_before_relaxing": "YSi₂, YSi₂ at 2.0 Å", "on_the_relaxed_bare_face": "each element's outermost atom lies at a depth of 0.0 Å for Si and 0.3 Å for Y", "note": "The lattice lengths are the unstrained crystal's, and the bare levels the strained film's.", "bare_work_function_eV": 3.8}, "fit": "1 cell of YSi₂(11-20) on 2 of Nd₂O₂Se(0001), with [0001] along [11-20], in 27.6 Å² and 48 atoms; the film is strained by +0.4% and −1.9% in the plane and +1.4% along its normal", "values": {"electron_barrier_eV": 0.66, "hole_barrier_eV": 2.32, "work_of_separation_J_per_m2": 1.47, "shortest_distance_across_A": 1.8, "interface_dipole_eV": 1.26}, "standard_errors": {}, "definitions": {"electron_barrier_eV": "The substrate's conduction edge less the Fermi level.", "hole_barrier_eV": "The Fermi level less the substrate's valence edge.", "work_of_separation_J_per_m2": "The energy to part the interface into two relaxed slabs, with the film still strained.", "shortest_distance_across_A": "The shortest distance between an atom of the substrate and one of the film.", "interface_dipole_eV": "How far joining raises the film's levels against the substrate's, from where a common vacuum level puts them."}, "search": ["the learned potential PET-MAD, with D3's dispersion, relaxed 32 placings, and has a work of separation of 1.44 J/m² for this one", "Nd₂O₂Se ends, before relaxing and in one cell of its face, in O, Nd at 0.6 Å, Se at 2.6 Å", "YSi₂ ends, before relaxing and in one cell of its face, in YSi₂, YSi₂ at 2.0 Å", "the potential has no spin, and was given La in place of Nd"], "other_endings": [], "bonding": "shortest distance across 1.80 Å (Si–O, the film's atom first); contacts within 1.17 times their covalent radii and 0.7 Å of both atoms' shortest: Si–O 3.6 per nm² at 1.80 Å, Y–O 3.6 per nm² at 2.28 Å, Si–Nd 7.3 per nm² at 3.20 Å", "structure": {"cell_A": [[3.991, 0.0, 0.0], [0.0, 6.912, 0.0], [0.0, 0.0, 46.08]], "symbols": "O Nd Se Nd O O Nd Se Nd O O Nd Se Nd O O Nd Se Nd O O Nd Se Nd O O Nd Se Nd O Y Si Si Y Si Si Y Si Si Y Si Si Y Si Si Y Si Si", "substrate_atoms": 30, "positions_from_the_learned_potential_A": [[3.99, 2.3, 7.05], [1.99, 1.15, 7.63], [3.99, 0.0, 9.73], [0.0, 2.3, 11.84], [2.0, 1.15, 12.44], [0.0, 2.3, 14.21], [2.0, 1.15, 14.81], [0.0, 0.0, 16.84], [0.0, 2.3, 18.86], [2.0, 1.15, 19.47], [0.0, 2.3, 21.23], [1.99, 1.15, 21.87], [3.99, 6.83, 24.04], [0.0, 2.28, 25.85], [2.0, 1.3, 26.68], [1.99, 5.76, 7.05], [3.99, 4.61, 7.63], [1.99, 3.46, 9.73], [2.0, 5.76, 11.84], [0.0, 4.61, 12.44], [2.0, 5.76, 14.21], [0.0, 4.61, 14.81], [2.0, 3.46, 16.84], [2.0, 5.76, 18.86], [0.0, 4.61, 19.47], [2.0, 5.76, 21.23], [3.99, 4.61, 21.86], [1.99, 3.53, 23.95], [2.0, 5.84, 26.27], [0.0, 4.55, 26.66], [1.99, 5.0, 38.75], [3.99, 0.33, 39.02], [0.0, 2.74, 39.03], [1.99, 1.54, 36.95], [3.99, 3.81, 36.93], [3.99, 6.18, 36.93], [1.99, 4.99, 34.87], [0.0, 0.38, 34.89], [3.99, 2.69, 34.89], [1.99, 1.58, 32.88], [3.99, 3.85, 32.87], [3.99, 6.16, 32.85], [1.99, 5.06, 30.75], [3.99, 0.5, 30.89], [0.0, 2.86, 30.76], [2.0, 1.67, 28.93], [0.0, 3.98, 28.43], [0.0, 6.36, 28.85]], "relaxed_positions_A": [[3.99, 2.3, 7.05], [1.99, 1.15, 7.63], [3.99, 0.0, 9.73], [0.0, 2.3, 11.84], [2.0, 1.15, 12.44], [0.0, 2.3, 14.21], [2.0, 1.15, 14.81], [0.0, 0.0, 16.84], [0.0, 2.3, 18.86], [2.0, 1.15, 19.47], [0.0, 2.3, 21.23], [2.0, 1.15, 21.84], [3.99, 6.83, 23.91], [0.0, 2.27, 25.67], [2.0, 1.34, 26.45], [1.99, 5.76, 7.05], [3.99, 4.61, 7.63], [1.99, 3.46, 9.73], [2.0, 5.76, 11.84], [0.0, 4.61, 12.44], [2.0, 5.76, 14.21], [0.0, 4.61, 14.81], [2.0, 3.46, 16.84], [2.0, 5.76, 18.86], [0.0, 4.61, 19.47], [2.0, 5.76, 21.23], [3.99, 4.61, 21.83], [2.0, 3.53, 23.82], [2.0, 5.87, 26.15], [0.0, 4.55, 26.43], [1.99, 4.84, 38.47], [3.99, 0.18, 38.75], [0.0, 2.59, 38.75], [1.99, 1.38, 36.67], [3.99, 3.65, 36.65], [3.99, 6.03, 36.65], [1.99, 4.84, 34.59], [0.0, 0.23, 34.61], [3.99, 2.53, 34.62], [2.0, 1.48, 32.66], [3.99, 3.78, 32.64], [3.99, 6.09, 32.52], [2.0, 5.13, 30.43], [3.99, 0.6, 30.63], [0.0, 2.96, 30.48], [2.0, 1.76, 28.69], [0.0, 4.05, 28.16], [0.0, 6.44, 28.58]], "largest_force_eV_per_A": 0.057}, "run_times": ["structure search with the learned potential PET-MAD and D3 (48 atoms): 109 s on 16 vCPUs (AMD EPYC).", "r²SCAN+rVV10 potentials and edges of a bulk crystal in our DFT code (5 atoms): 5 s on 16 vCPUs (AMD EPYC).", "HSE06 band edges of a bulk crystal in our DFT code (5 atoms): 28 s on 16 vCPUs (AMD EPYC).", "r²SCAN+rVV10 relaxation of a slab in our DFT code, 3 runs (18 to 48 atoms): 22 to 116 s each on 16 vCPUs (Intel Xeon).", "r²SCAN+rVV10 single point of a slab in our DFT code, 3 runs (18 to 48 atoms): 33 to 92 s each on 16 vCPUs (Intel Xeon)."]}